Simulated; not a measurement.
{"formula": "Y4Rh3Ag", "space_group": "P4/mmm", "property": "electric field gradients and quadrupole couplings", "method": {"name": "r²SCAN", "program": "dft", "known_error": "In our tests on 74 crystals, 83 quadrupole couplings of various elements lay typically 10% from the measured ones, and within 25% four times in five, though small ones can be far off."}, "notes": ["The gradients are for atoms at rest. Vzz is the tensor's principal value of largest size. A site's number counts its element's sites in the structure's order."], "caution": "Some of these results are doubtful; see the notes after them.", "structure": {"cell": {"a": 3.426, "c": 14.257}, "sites": [["Y", "2g", 0, 0, 0.1201], ["Y", "2g", 0, 0, 0.3586], ["Rh", "1c", 0.5, 0.5, 0], ["Rh", "2h", 0.5, 0.5, 0.2427], ["Ag", "1d", 0.5, 0.5, 0.5]], "relaxed_in": "r²SCAN", "starting_structure": "a guess, made by putting other elements into another crystal's structure, and relaxing or resizing it with learned potentials"}, "values": {"sites": {"Y1": {"Vzz_1e21_V_per_m2": -0.77, "asymmetry": 0.0}, "Y2": {"Vzz_1e21_V_per_m2": -1.43, "asymmetry": 0.0}, "Rh1": {"Vzz_1e21_V_per_m2": null}, "Rh2": {"Vzz_1e21_V_per_m2": null}, "Ag": {"Vzz_1e21_V_per_m2": 1.87, "asymmetry": 0.0, "Vzz_axis": "along c"}}}, "ground_state": {"method": "r²SCAN", "program": "dft", "energy_above_hull_meV_per_atom": 0, "magnetic_order": "none"}, "notes_on_the_results": {"notes": ["In 10²¹ V/m², Vzz comes out as −0.04 (asymmetry 0.00) at Rh1 and −0.04 (asymmetry 0.00) at Rh2. That isn't given as a value, since it changes much with the k-points.", "At Ag, a coarser mesh of k-points changes the gradient by 9%.", "By Löwdin's projections, Ag's d orbitals hold 9.76 electrons, and dxy + dx²−y² − (dxz + dyz)/2 − dz² is 0.00, with z along the axis of Vzz. These counts move charge from anions to cations, so they compare only between sites with like neighbours, and to about 0.03 electron. A positive imbalance makes Vzz more positive, but uneven p orbitals, which aren't counted, often outweigh it.", "At Y1 and Y2, a coarser mesh of k-points may change the gradient by up to a quarter, or by 0.04 × 10²¹ V/m² where it is small."]}, "run_times": {"this_property": ["r²SCAN single point with electric field gradients (8 atoms, 2,312 k-points): 13 s on 16 vCPUs (AMD EPYC).", "r²SCAN single point with electric field gradients (8 atoms, 1,176 k-points): 22 s on 4 vCPUs (AMD EPYC).", "r²SCAN single point (8 atoms, 512 k-points): 17 s on 4 vCPUs (AMD EPYC).", "Together these used 6.1 vCPU-minutes."]}}